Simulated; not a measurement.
{"property": "nucleation of a metal on a surface: a small cluster, flat against heaped", "metal": "Nb", "atoms": 6, "substrate": "hydroxylated monoclinic HfO₂(-111), with 2.3 terminal OH and 2.3 bridging OH per nm²", "series": ["Nb clusters on hydroxylated monoclinic HfO₂(-111), with 2.3 terminal OH and 2.3 bridging OH per nm², by the number of atoms", "Clusters of 6 atoms on hydroxylated monoclinic HfO₂(-111), with 2.3 terminal OH and 2.3 bridging OH per nm², by the metal", "Clusters of 6 Nb atoms, by the substrate"], "slab": "The slab was cut from the bulk crystal, with 3 trilayers, of which the lowest is held. Water was split on it, at places that were sought with the learned potential PET-MAD and ranked in r²SCAN+rVV10. Its back has the same ending, which is held too. Its cell has 126 atoms. A terminal OH can lean over to bridge two Hf at almost no change of energy, so an adsorbate can move it. On the like face of ZrO₂ every OH is bridging.", "method": "Plane-wave PAW DFT, with a dipole correction, a 2×2 k-mesh and 0.03 eV of Gaussian smearing, from which the energies are extrapolated to none. r²SCAN+rVV10 (cutoff 570 eV) chose the structures. PBEsol (510 eV) and rev-vdW-DF2 (510 eV) relaxed those again wherever they give a value, with no wider search. All are on r²SCAN+rVV10's lattice. HSE06+D3(BJ) (510 eV) gives single points on r²SCAN+rVV10's structures. In the DFT code each final energy had a search for lower electronic states with collinear spins, which doesn't try every magnetic order. There is no spin–orbit, zero-point or thermal term, and no vibrations were calculated. The free atom is in each method's lowest state, which needn't be the real atom's.", "search": "The learned potentials PET-MAD-S v1.6.0 and PET-OMat-S v1.0.0 (with D3) and a third one relaxed 490 random, grown and altered starts, and any that split or came within 4.3 Å of its periodic image was dropped. r²SCAN+rVV10 at 450 eV on a 1×1 k-mesh shifted off Γ began to relax 28 of their low structures, and went on with 6, of which 4 had the full settings. A potential also chose some of the relaxations' steps, but every structure here ends on DFT's own forces (at most 0.06 eV/Å, or 0.08 in the other relaxed methods).", "definitions": "A cluster is heaped if an atom sits on top of others, or stands over 1.2 Å above one and clearly further from the slab, so an upright one counts. Any other is called flat, and can be tilted, puckered or even three-dimensional. Either may be a saddle. One under which a bond of the slab has parted counts apart, as reacted. Reactions, alloying and defects weren't searched for. But for their difference, the energies are of the lower of flat and heaped, and a positive binding is a gain.", "known_errors": "This method missed our own marks against measurements. In r²SCAN+rVV10, dimers' binding on metals had a median error of 47% (0.09 eV; always guessing the measured median gives 34%), too strong in 6 of 14, with the right sign in 10 of 11 changes over 0.1 eV. Lone atoms' binding, nearly all on metals, had a median error of 26% (0.53 eV; always guessing the measured median gives 15%), too strong in 21 of 26, with the right sign in 48 of 62 changes over 0.1 eV. Whether the flat cluster of six is the lower gave the observed wetting in 50 of 59 pairs, and wrongly said 'wets' in 9 and 'does not wet' in 0, while guessing that metals alone are wetted gets 50. No nitride, silica or passivated face was among these. A search of twice the effort from another seed, on 25 random pairs of this sort, ended over 0.1 eV lower for 8 of 129 structures and as much higher for 1 (by at most 1.2 eV, or 11% of that one's binding against free atoms). It found 6 forms that the first hadn't, and missed 3. With a denser mesh (and a metal one layer thicker) or a wider sheet, the binding per atom of 12 clusters of four against free atoms moved by at most 0.09 eV (2%). Heaped less flat moved by at most 0.11 eV (10% of its mean size), but for one case whose new search missed the lowest heap, by 2.0 eV.", "doubts": ["Some of these results are doubtful; see the notes after them."], "note": "Its flat form's atoms differ in height by 1.2 Å, so that form isn't a level layer.", "energies_eV": {"heaped less flat, for the whole cluster (positive if flat is lower)": {"r²SCAN+rVV10": -1.19, "rev-vdW-DF2": -1.34, "HSE06+D3(BJ)": -1.15}, "binding per atom, against lone adatoms": {"r²SCAN+rVV10": 1.87, "rev-vdW-DF2": 2.3, "HSE06+D3(BJ)": 1.84}, "binding of the last atom, against a lone adatom": {"r²SCAN+rVV10": 2.21, "rev-vdW-DF2": 2.67}, "energy per atom over the bulk metal": {"r²SCAN+rVV10": 2.1, "rev-vdW-DF2": 2.06}, "binding per atom, against free atoms": {"r²SCAN+rVV10": 4.66, "rev-vdW-DF2": 5.29, "HSE06+D3(BJ)": 4.64}, "binding against two clusters, of 4 and 2 atoms": {"r²SCAN+rVV10": 2.74, "rev-vdW-DF2": 3.05, "HSE06+D3(BJ)": 2.78}, "binding against two clusters, of 3 and 3 atoms": {"r²SCAN+rVV10": 3.63, "rev-vdW-DF2": 3.84}}, "agreement_on_the_sign": {"heaped less flat, for the whole cluster (positive if flat is lower)": "all 3 methods agree", "binding per atom, against lone adatoms": "all 3 methods agree"}, "changes_of_form": ["In PBEsol the flat cluster reacted with the surface.", "In PBEsol the heaped cluster reacted with the surface."], "reacted_over_the_lowest_intact_in_r²SCAN+rVV10_eV": -1.77, "structures_in_r²SCAN+rVV10": {"surface_cell_ang": [[11.87, 0.0], [-4.94, 11.03]], "flat": {"shape": "planar", "raised_atoms": 0, "distances_between_neighbours_ang": [2.28, 2.33, 2.51, 2.52, 2.6, 2.72, 2.81, 2.87, 2.94], "each_atom's_nearest_in_the_slab_ang": ["O 2.27, O 2.29", "O 2.14, O 2.16", "O 2.19, O 2.31", "O 2.27", "O 2.09", "O 2.38"], "heights_over_the_clean_slab's_highest_atom_but_H_ang": [0.31, 0.67, 0.73, 0.64, 1.47, 0.95], "largest_move_of_a_slab_atom_but_H_ang": 0.46, "bader_charge_e": 1.52, "atoms'_Hirshfeld_moments_muB": [-0.4, -0.4, 0.9, -0.1, 0.3, 1.1], "moment_of_the_cell_muB": 2.0, "highest_filled_and_lowest_empty_level_on_the_mesh_from_the_vacuum_eV": [-3.76, -3.33], "binding_within_the_cluster_lifted_off_and_frozen_eV": 17.51, "binding_of_that_frozen_cluster_to_the_slab_eV": 9.29, "distance_to_its_periodic_image_ang": 6.5, "atoms_from_its_middle_ang": ["Nb -0.25 1.07 -0.48", "Nb -2.80 1.44 -0.12", "Nb 2.96 -1.36 -0.07", "Nb 2.23 0.80 -0.16", "Nb 0.26 -1.11 0.68", "Nb -2.40 -0.84 0.16"], "nearest_slab_atoms_ang": ["O 1.03 -2.43 -0.76", "O -2.55 1.88 -2.20", "O -4.76 2.09 -0.75", "O 3.23 -1.88 -2.17", "O 0.29 3.06 -1.42", "O 3.06 2.11 -1.82", "O -0.14 0.52 -2.70", "O -3.28 -1.83 -1.81", "H 0.56 -3.30 -0.84", "H -5.52 1.57 -0.46", "Hf -2.09 -0.20 -2.66", "Hf 4.06 0.13 -2.40", "H 0.80 3.87 -1.02", "H 5.93 -0.87 -0.54", "Hf 1.28 2.03 -3.05", "Hf 1.06 -1.31 -2.61", "O 5.89 -0.68 -1.49", "Hf -4.58 2.27 -2.84"]}, "heaped": {"shape": "three-dimensional", "raised_atoms": 2, "distances_between_neighbours_ang": [2.22, 2.54, 2.56, 2.61, 2.61, 2.66, 2.66, 2.8, 2.81, 2.9, 2.94, 3.08], "each_atom's_nearest_in_the_slab_ang": ["O 2.28, O 2.38", "O 2.07", "O 2.25, O 2.27", "H 4.20", "O 4.52", "O 2.19, O 2.33"], "heights_over_the_clean_slab's_highest_atom_but_H_ang": [0.82, 0.87, 0.32, 2.75, 3.07, 0.76], "largest_move_of_a_slab_atom_but_H_ang": 0.74, "bader_charge_e": 1.21, "atoms'_Hirshfeld_moments_muB": [0.5, -0.5, -0.5, -0.1, 0.2, 0.4], "moment_of_the_cell_muB": 0.0, "highest_filled_and_lowest_empty_level_on_the_mesh_from_the_vacuum_eV": [-3.3, -2.74], "binding_within_the_cluster_lifted_off_and_frozen_eV": 20.96, "binding_of_that_frozen_cluster_to_the_slab_eV": 7.03, "distance_to_its_periodic_image_ang": 8.9, "atoms_from_its_middle_ang": ["Nb -1.03 1.22 -0.61", "Nb -1.80 -1.26 -0.56", "Nb 1.59 1.24 -1.11", "Nb 1.08 0.70 1.32", "Nb -0.65 -0.65 1.64", "Nb 0.80 -1.26 -0.67"], "nearest_slab_atoms_ang": ["O -1.89 -1.61 -2.60", "O 2.55 -2.37 -1.37", "O 1.49 0.80 -3.32", "O 1.76 3.28 -2.10", "O -2.84 2.44 -1.23", "O 0.64 -1.69 -2.96", "O -0.93 2.25 -2.76", "H 3.30 -2.18 -0.79", "H 1.64 -3.73 -1.55", "Hf -0.53 0.09 -3.12", "H -4.04 0.13 -1.53", "H -3.63 2.50 -0.68", "H 2.27 4.07 -1.69", "Hf 2.81 2.31 -3.80", "Hf 2.64 -1.11 -3.22", "O -4.61 -0.49 -2.02", "O 1.02 -4.31 -2.06"]}, "reacted": {"shape": "three-dimensional", "distances_between_neighbours_ang": [2.28, 2.5, 2.54, 2.57, 2.57, 2.59, 2.63, 2.83, 2.83, 2.9, 2.91, 3.1], "each_atom's_nearest_in_the_slab_ang": ["O 2.21", "H 1.91, O 2.14", "H 1.97", "O 2.25", "O 1.97, O 2.16", "O 3.76"], "heights_over_the_clean_slab's_highest_atom_but_H_ang": [0.95, 0.99, 3.02, 1.26, 0.57, 2.37], "slab_bonds_parted": {"H–O": 1}, "largest_move_of_a_slab_atom_but_H_ang": 0.34, "bader_charge_e": 1.95, "atoms'_Hirshfeld_moments_muB": [0.0, 0.0, 0.0, 0.0, 0.0, 0.0], "moment_of_the_cell_muB": 0.0, "highest_filled_and_lowest_empty_level_on_the_mesh_from_the_vacuum_eV": [-3.6, -2.93], "distance_to_its_periodic_image_ang": 8.5, "atoms_from_its_middle_ang": ["Nb 1.13 -1.40 -0.58", "Nb -1.30 -1.95 -0.53", "Nb -0.04 -0.44 1.49", "Nb 1.57 1.08 -0.26", "Nb -1.21 0.60 -0.96", "Nb -0.15 2.11 0.84"], "nearest_slab_atoms_ang": ["H -1.45 -1.82 1.37", "O -3.00 1.13 -1.60", "O -1.53 -2.67 -2.54", "O -0.65 1.04 -3.00", "O 2.71 -2.68 -1.44", "O 2.13 2.18 -2.15", "H 2.64 3.03 -1.82", "H 3.60 -2.73 -1.05", "H -3.79 -0.72 -1.77", "Hf -0.21 -1.00 -3.34", "O 1.83 -0.45 -3.39", "Hf -2.79 1.43 -3.53", "O 0.90 -2.84 -3.39"]}}, "states_in_HSE06+D3(BJ)": {"flat": {"moment_of_the_cell_muB": 2.0, "highest_filled_and_lowest_empty_level_on_the_mesh_from_the_vacuum_eV": [-3.75, -3.01]}, "heaped": {"moment_of_the_cell_muB": 0.0, "highest_filled_and_lowest_empty_level_on_the_mesh_from_the_vacuum_eV": [-3.43, -2.49]}, "clean slab": {"band_edges_from_the_vacuum_on_a_2x2_mesh_through_Gamma_eV": [-7.74, -1.76]}, "D3's_part_of_heaped_less_flat_which_can_jump_with_coordination_eV": 0.52}, "lone_adatom": {"binding_against_the_free_atom_eV": {"r²SCAN+rVV10": 2.79, "PBEsol": 3.12, "rev-vdW-DF2": 2.99, "HSE06+D3(BJ)": 2.8}, "in_r²SCAN+rVV10": {"each_atom's_nearest_in_the_slab_ang": ["O 2.08, O 2.23"], "heights_over_the_clean_slab's_highest_atom_but_H_ang": [0.4], "largest_move_of_a_slab_atom_but_H_ang": 0.54, "bader_charge_e": 0.59, "atoms'_Hirshfeld_moments_muB": [2.5], "moment_of_the_cell_muB": 3.0, "highest_filled_and_lowest_empty_level_on_the_mesh_from_the_vacuum_eV": [-3.36, -2.05]}}, "free_atom's_unpaired_electrons": {"r²SCAN+rVV10": 5.0, "PBEsol": 5.0, "rev-vdW-DF2": 5.0, "HSE06+D3(BJ)": 5.0}, "bulk_metal_cohesive_energy_eV": {"r²SCAN+rVV10": 6.76, "PBEsol": 7.7, "rev-vdW-DF2": 7.34}, "clean_slab_in_r²SCAN+rVV10": {"band_edges_from_the_vacuum_on_a_2x2_mesh_through_Gamma_eV": [-7.01, -2.15]}, "other_runs": "Those of the lone adatom, the clean slab and the other references are in this pair's record of two atoms, and each smaller cluster's in its own.", "notes_on_the_results": {"doubts": ["With 2, 3, 4, 5 and 6 Nb a reacted structure lies lower in r²SCAN+rVV10, so the intact ones that the energies use are only metastable.", "The program questioned the state or energy of the heaped cluster in r²SCAN+rVV10 (unconfirmed_state), the heaped cluster in HSE06+D3(BJ) (unconfirmed_state), the free atom in PBEsol (fractionally_occupied_shell) and the free atom in rev-vdW-DF2 (fractionally_occupied_shell)."]}, "run_times": ["relaxations with a learned potential, and not DFT, 5 runs (132 atoms): 3 to 46 s each on one shared H100.", "search for a cluster's structures on the learned potential PET-MAD-S v1.6.0 (132 atoms): 1,247 s on 8 vCPUs (AMD EPYC).", "search for a cluster's structures on the learned potential PET-OMat-S v1.0.0 (132 atoms): 1,325 s on 8 vCPUs (AMD EPYC).", "r²SCAN+rVV10 points of a first look at a cluster, in the DFT code, 13 runs (132 atoms): 20 to 37 s each on one H100.", "r²SCAN+rVV10 points of a first look at a cluster (first steps chosen on PET-MAD-S v1.6.0, corrected to them), in the DFT code, 6 runs (132 atoms): 31 to 45 s each on one H100.", "r²SCAN+rVV10 points of a first look at a cluster (first steps chosen on PET-OMat-S v1.0.0, corrected to them), in the DFT code, 9 runs (132 atoms): 29 to 44 s each on one H100.", "r²SCAN+rVV10 points that relax a cluster (first steps chosen on PET-OMat-S v1.0.0, corrected to them), in the DFT code (132 atoms): 27 s on one H100.", "r²SCAN+rVV10 points that relax a cluster, in the DFT code, 4 runs (132 atoms): 14 to 49 s each on one H100.", "r²SCAN+rVV10 points that relax a cluster (first steps chosen on PET-MAD-S v1.6.0, corrected to them), in the DFT code (132 atoms): 43 s on one H100.", "r²SCAN+rVV10 points that relax a cluster, with the search for lower states (first steps chosen on PET-OMat-S v1.0.0, corrected to them), in the DFT code (132 atoms): 90 s on one H100.", "r²SCAN+rVV10 points that relax a cluster, with the search for lower states, in the DFT code, 2 runs (132 atoms): 111 to 119 s each on one H100.", "r²SCAN+rVV10 points that relax a cluster, with the search for lower states (first steps chosen on PET-MAD-S v1.6.0, corrected to them), in the DFT code (132 atoms): 96 s on one H100.", "PBEsol points that relax a cluster, with the search for lower states (first steps chosen on PET-OMat-S v1.0.0, corrected to them), in the DFT code (132 atoms): 92 s on one H100.", "rev-vdW-DF2 points that relax a cluster, with the search for lower states (first steps chosen on PET-OMat-S v1.0.0, corrected to them), in the DFT code (132 atoms): 103 s on one H100.", "HSE06+D3(BJ) single point of a cluster on its slab, with the search for lower states, in the DFT code, 2 runs (132 atoms): 241 to 249 s each on one H100.", "r²SCAN+rVV10 single points of a cluster lifted off its slab, with the search for lower states, in the DFT code, 2 runs (6 atoms): 14 to 32 s each on one H100.", "PBEsol points that relax a cluster, with the search for lower states, in the DFT code, 2 runs (132 atoms): 53 to 101 s each on one H100.", "rev-vdW-DF2 points that relax a cluster, with the search for lower states, in the DFT code, 2 runs (132 atoms): 29 to 127 s each on one H100."]}